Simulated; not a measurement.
{"material": "amorphous Si₅₈Al₂₄La₉Ta₉ oxynitride with 27% N", "family": "silicate, aluminate and oxynitride glasses", "design": {"Al": 24, "Mg": 0, "Sr": 0, "La": 9, "Y": 0, "Sc": 0, "Ta": 9, "Ti": 0, "nitrogen": 27}, "nominal_atomic_percent": {"Si": 21.83, "Al": 9.04, "La": 3.39, "Ta": 3.39, "O": 45.52, "N": 16.84}, "method": "One small cell of this glass, which a learned potential quenched from the melt. r²SCAN in the DFT code relaxed the atoms without spin, in a cell whose volume the potential had set, and HSE06 was run on the result. A gap lies between a cell's highest filled and lowest empty levels at Γ, so tail and defect states count. The formation energy is from the elements' crystals and O₂ and N₂ molecules, with no correction. The quench is many orders of magnitude faster than any real melt's, and the glass has no hydrogen or pores, so a deposited film may be denser or lighter. This composition may crystallise, unmix or lose nitrogen when it is really melted.", "check_against_measurements": "None of these values has been checked against measurements.", "atoms_in_the_cell": {"Al": 7, "La": 2, "N": 14, "O": 36, "Si": 18, "Ta": 3}, "shows_crystalline_order": false, "formation_energy_ev_per_atom": -2.434, "r2scan_gap_ev": 3.413, "hse06_gap_ev": 4.458, "relaxation": {"converged": true, "steps": 8, "energy_change_ev": -0.192, "largest_force_left_ev_per_angstrom": 0.044}, "structure_from_the_learned_potential": {"cubic_cell_side_angstrom": 10.186, "positions_angstrom": {"Al": [[4.866, 7.227, 6.778], [4.276, 4.424, 0.225], [7.324, 6.172, 9.973], [5.19, 8.444, 9.95], [8.174, 1.276, 7.44], [7.476, 5.693, 3.899], [0.477, 7.96, 5.708]], "La": [[2.588, 4.184, 7.514], [9.535, 8.492, 9.306]], "N": [[2.833, 2.118, 3.383], [8.42, 3.074, 7.765], [3.745, 7.821, 0.771], [6.884, 7.898, 0.231], [6.052, 4.818, 9.977], [9.438, 3.828, 10.109], [3.887, 5.737, 5.917], [8.173, 5.652, 8.304], [0.928, 3.502, 1.815], [1.862, 9.343, 5.805], [9.133, 8.876, 1.722], [4.163, 0.671, 5.336], [4.631, 3.009, 5.478], [1.948, 2.209, 6.144]], "O": [[5.149, 10.149, 9.709], [2.31, 4.564, 4.051], [5.896, 5.089, 4.183], [6.605, 7.347, 6.993], [0.541, 4.738, 7.798], [4.274, 7.645, 8.471], [7.414, 7.097, 2.877], [1.414, 2.346, 9.454], [6.057, 2.175, 8.681], [0.248, 6.261, 2.699], [9.893, 1.128, 0.678], [9.348, 7.742, 6.96], [1.444, 6.551, 5.529], [4.433, 8.273, 5.487], [6.66, 1.529, 0.999], [3.214, 9.505, 3.213], [3.807, 2.874, 9.568], [3.622, 4.229, 1.796], [6.061, 1.622, 3.674], [6.907, 1.201, 6.176], [0.838, 0.451, 2.866], [8.952, 6.324, 0.55], [9.953, 8.372, 4.194], [2.73, 0.495, 8.501], [1.538, 7.717, 9.123], [2.786, 0.827, 0.995], [8.454, 1.079, 2.896], [7.736, 0.307, 8.915], [1.42, 8.286, 1.927], [3.158, 5.533, 9.51], [6.52, 9.522, 2.407], [8.261, 5.897, 5.44], [3.177, 6.95, 3.432], [5.908, 4.645, 6.9], [9.822, 0.472, 7.344], [8.273, 4.465, 2.883]], "Si": [[2.982, 8.014, 2.246], [2.407, 0.72, 2.572], [9.353, 4.328, 8.45], [3.242, 2.105, 5.044], [8.064, 6.649, 6.836], [2.692, 6.021, 4.694], [9.619, 0.338, 2.089], [2.99, 7.179, 9.528], [6.877, 0.925, 2.497], [6.415, 0.928, 9.67], [5.647, 1.558, 5.261], [2.428, 3.657, 2.687], [3.424, 9.394, 5.063], [5.108, 4.622, 5.464], [0.324, 2.641, 0.441], [7.436, 8.288, 1.817], [2.869, 1.565, 9.727], [0.032, 7.876, 2.71]], "Ta": [[6.728, 3.912, 8.367], [1.489, 0.607, 7.025], [9.574, 4.891, 1.684]]}}, "structure_relaxed_by_dft": {"cubic_cell_side_angstrom": 10.186, "positions_angstrom": {"Al": [[4.88, 7.201, 6.763], [4.296, 4.393, 0.263], [7.318, 6.134, 9.987], [5.203, 8.418, 9.957], [8.198, 1.283, 7.429], [7.507, 5.685, 3.891], [0.474, 7.968, 5.723]], "La": [[2.515, 4.257, 7.545], [9.539, 8.394, 9.319]], "N": [[2.821, 2.108, 3.419], [8.411, 3.075, 7.8], [3.755, 7.831, 0.781], [6.879, 7.858, 0.237], [6.047, 4.803, 9.961], [9.433, 3.876, 10.133], [3.892, 5.714, 5.904], [8.138, 5.654, 8.311], [0.941, 3.493, 1.823], [1.866, 9.354, 5.843], [9.124, 8.893, 1.727], [4.169, 0.661, 5.365], [4.677, 2.994, 5.446], [1.973, 2.241, 6.182]], "O": [[5.175, 10.113, 9.71], [2.292, 4.563, 4.065], [5.928, 5.091, 4.188], [6.611, 7.362, 6.94], [0.494, 4.807, 7.807], [4.294, 7.602, 8.485], [7.462, 7.115, 2.904], [1.395, 2.401, 9.411], [6.024, 2.129, 8.648], [0.184, 6.303, 2.754], [9.906, 1.148, 0.645], [9.342, 7.729, 6.962], [1.461, 6.565, 5.548], [4.413, 8.244, 5.468], [6.699, 1.523, 0.954], [3.194, 9.502, 3.206], [3.802, 2.879, 9.57], [3.628, 4.209, 1.832], [6.047, 1.594, 3.635], [6.947, 1.21, 6.141], [0.827, 0.446, 2.843], [8.953, 6.329, 0.567], [9.991, 8.421, 4.206], [2.714, 0.493, 8.543], [1.555, 7.671, 9.119], [2.75, 0.894, 1.007], [8.452, 1.103, 2.86], [7.748, 0.291, 8.891], [1.411, 8.256, 1.89], [3.156, 5.516, 9.562], [6.523, 9.526, 2.358], [8.292, 5.885, 5.433], [3.147, 6.947, 3.422], [5.906, 4.677, 6.892], [9.85, 0.499, 7.343], [8.247, 4.452, 2.826]], "Si": [[2.966, 8.017, 2.24], [2.394, 0.728, 2.582], [9.318, 4.343, 8.47], [3.261, 2.106, 5.075], [8.054, 6.628, 6.826], [2.691, 6.021, 4.695], [9.612, 0.361, 2.045], [3.011, 7.157, 9.548], [6.883, 0.924, 2.459], [6.428, 0.9, 9.643], [5.673, 1.538, 5.229], [2.418, 3.644, 2.71], [3.423, 9.391, 5.099], [5.122, 4.616, 5.447], [0.32, 2.679, 0.427], [7.431, 8.272, 1.815], [2.831, 1.604, 9.724], [0.03, 7.921, 2.723]], "Ta": [[6.672, 3.859, 8.355], [1.508, 0.64, 7.034], [9.602, 4.917, 1.707]]}}, "run_times": ["a learned potential's quench at 7 K/ps in LAMMPS, 4 melts to a run, 4 runs (398 to 399 atoms): 3,534 to 5,071 s each on 4 vCPUs (AMD EPYC).", "a learned potential's quench of 6 small cells in LAMMPS (80 atoms): 227 s on 4 vCPUs (AMD EPYC).", "r²SCAN relaxation, 6 runs (79 to 80 atoms): 36 to 95 s each on 16 vCPUs (Intel Xeon).", "r²SCAN single point, 6 runs (79 to 80 atoms): 11 to 16 s each on 16 vCPUs (Intel Xeon).", "HSE06 single point, 6 runs (79 to 80 atoms): 17 to 39 s each on 16 vCPUs (Intel Xeon)."]}